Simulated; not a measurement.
{"formula": "LiMg2AtO6", "space_group": "R3", "property": "orbital make-up of the electronic states", "method": {"name": "r²SCAN, with Löwdin's projections of the states", "program": "our DFT code", "known_error": "In our tests on 61 crystals, our DFT code and VASP agreed within 0.05 eV on a centre and 1 point on a share nine times in ten, but another choice of orbitals often changes a share by 10 to 60% of itself, and typically moves a centre by 0.1 eV, or by 0.3 for an early metal's d and 0.7 for a metal's p."}, "notes": ["Our DFT code projects the states on free atoms' orbitals, made orthogonal by Löwdin's method, and our own script averages over energy, so counts and shares are approximate.", "A shell's centre is the mean energy of the middle 80% of its filled states, over all its element's atoms, and its marks are the means around their 10% and 90% points. Its count includes its share of the bonds, so a formally empty shell has one too.", "What a shell has below the lowest energy that is counted, as in the 2s bands of N, O and F, is left out, so its count can be short.", "Energies are from the valence-band top, and states are counted down to −12 eV. A shell may have gaps between its marks, so its centre is a mean and needn't be a level. Weight in a distant band can pull a mark far out, and the centre too.", "The shares of the highest filled and the lowest empty state are means over any states that are degenerate with them. Those within 0.3 eV can differ, since a flatter band nearby can outweigh that state.", "The rest of the states lies in shells that aren't named, such as most elements' outer s, or in no orbital, as between the atoms. Most metals' empty p shells aren't projected on, so their neighbours' counts and shares take in part of that weight.", "These states are calculated without spin–orbit coupling, which would split At 6p.", "The remaining notes are on the crystal's structure and ground state.", "Nearly all the compounds of At from which the hull is built are copies of like elements' compounds, so a missing competing phase is likelier than usual.", "Spin–orbit coupling, left out unless a result names it, is strong in At. In our r²SCAN tests it raised four astatides' formation energies by 0.2 eV per At atom, lowered KAtF₄'s by as much, and narrowed the astatides' gaps by up to 0.9 eV.", "The gap in r²SCAN is typically 20 to 30% too narrow, by our tests."], "values": {"filled_shells": {"At 6p": {"electrons_per_atom": 1.5, "centre_eV": -5.05, "lower_mark_eV": -5.3, "upper_mark_eV": -4.2}, "O 2p": {"electrons_per_atom": 5.1, "centre_eV": -1.66, "lower_mark_eV": -4.6, "upper_mark_eV": -0.2}}, "shares_within_0.3_eV_of_the_valence_band_top_percent": {"O 2p": 98, "the rest": 2}, "shares_within_0.3_eV_of_the_conduction_band_bottom_percent": {"O 2p": 68, "At 6p": 1, "the rest": 32}, "shares_of_the_highest_filled_state_percent": {"O 2p": 99, "the rest": 1}, "shares_of_the_lowest_empty_state_percent": {"O 2p": 63, "At 6p": 1, "the rest": 36}}, "structure": {"cell": {"a": 5.239, "c": 14.302}, "sites": [["Li", "3a", 0, 0, 0], ["Mg", "3a", 0, 0, 0.2217], ["Mg", "3a", 0, 0, 0.7306], ["At", "3a", 0, 0, 0.5293], ["O", "9b", 0.0175, 0.3263, 0.1265], ["O", "9b", 0.0456, 0.6779, 0.286]], "relaxed_in": "r²SCAN", "starting_structure": "a guess, made by putting other elements into another crystal's structure, with its cell estimated from like compounds, by learned potentials and a fit to DFT's volumes"}, "ground_state": {"method": "r²SCAN", "program": "our DFT code", "energy_above_hull_meV_per_atom": 80, "magnetic_order": "none"}, "run_times": {"this_property": ["Our DFT code, r²SCAN single point with density of states (10 atoms, 6×6×6 k-mesh, 13×13×13 k-mesh for the density of states): 31 s on 16 vCPUs (Intel Xeon)."]}}